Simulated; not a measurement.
{"material": "epitaxial SrZr₀.₇₅Ti₀.₂₅O₃ on Ge(001), with 0 added O atoms", "what": "A dielectric film's permittivity, and the inverse capacitance of its ideal interface, calculated in r²SCAN+rVV10", "check_against_measurements": "Neither the interface capacitance nor the permittivity was checked against measurements on such a channel. On six capacitors the same method's interface capacitance failed its check, doing worse than guessing. So it is only this model interface's, and shouldn't be taken for a real device's.", "starting_cell": "A slab has 20 Å of the channel, at r²SCAN's lattice from VASP, under 16 Å of the insulator, in a cell of 65 Å² with vacuum on both sides. Hydrogen closes the channel's back, and one of its deep planes is held. An ordered cell stands in for SrZr₀.₇₅Ti₀.₂₅O₃. The film's crystal is of the Pnma type, strained in the plane by -1.0%. The channel's top atoms form rows of dimers, with half a layer of Sr in their troughs, and the film begins and ends with a plane of its alkaline-earth oxide. The interface has no added oxygen, or one O on each atom of a dimer (four a cell), or one within each dimer too (six). Each was started at three shifts. r²SCAN in our DFT code (PAW, 500 eV) relaxed 9 slabs, to 0.04 eV/Å. The lowest sound one with each amount of oxygen is kept. The thin film has 8 Zr and 4 Ti atoms, and only the bulk that gives its edges has the named shares. This one is 5.1 eV above the lowest that was kept, in r²SCAN, with oxygen priced where Ge and quartz-like GeO₂ coexist. The runs that made it aren't among those below.", "relaxation": "r²SCAN+rVV10 in our DFT code relaxed that cell again, to 0.01 eV/Å, on r²SCAN's lattice, at which it leaves the channel in slight tension (about 0.6% in Ge), with no spin and with only its lowest 3 Å held. No atom moved more than 0.37 Å. It wasn't searched for unstable modes.", "warnings": ["The channel is only about 2 to 3 nm thick, so it is a quantum well and not a wafer's inversion layer. The inverse capacitance includes the carriers' depth in it, and so depends on its thickness, on their sign and density, and on whether the interface holds them. In many such cells they spread through the whole well.", "The k-mesh is too coarse to resolve the subbands away from Γ, or any other valleys, and there is no spin–orbit coupling. Neither effect was tested."], "definitions": "The permittivity is along the film's normal. For a film of thickness t, 1/C per area is t/(ε ε₀) plus this one interface's inverse capacitance, and a capacitor's other interface adds its own. t counts from an arbitrary plane between the two sides, at the height 29.14 Å in the structure below, and each Å by which that plane is moved into the film adds 11.29/ε m²/F. A negative value only means that the film acts thinner than t. The added oxide thickness is the same quantity in Å of SiO₂. The channel's quantum capacitance is left out, and is a further term in series, which can be far larger.", "with_relaxed_ions": {"method": "r²SCAN+rVV10, on 3×3 k-points with 0.026 eV of Fermi–Dirac smearing. A charged sheet over the film draws in 3×10¹² holes per cm², and the values come from a straight line through the potential's change in the film. The ions relax in its field, at 0 K, with the film free along its normal and in shear but clamped in its plane. Constant forces cancel those that the first relaxation left.", "program": "Our DFT code (PAW, 500 eV)", "known_error": "The inverse capacitance depends on the model by several m²/F. Two of CaF₂ on Si(111), with 20 and 30 Å of Si, differ by 3.2. Four of SiO₂ on Si(001), with different bonding, were nearly 5 apart in a trial, which missed our bar of 2.9. The permittivity's error is unknown here. In thicker, unstrained crystalline films on metals it was a median of 4% from measurements, but four of five above 30 were 18 to 110% too high.", "warnings": ["Some of these results are doubtful; see the notes after them."], "why_null": "The film is too thin or uneven for one permittivity, which varies by 30% in its middle.", "errors_from_the_lines_bend_and_any_leak_alone": {"permittivity": 20.0, "inverse_capacitance_m2_per_F": 0.5}, "static_permittivity": null, "inverse_interface_capacitance_m2_per_F": 8.0, "added_oxide_thickness_A": 2.8, "notes_on_the_results": {"warnings": ["The gate stack's results may be inaccurate because the permittivity varies by 29.9% near the middle of the film. Use a thicker film of one material.", "So high a permittivity rests on a soft mode, and is very sensitive to the lattice and the temperature."]}}, "with_frozen_ions": {"method": "r²SCAN+rVV10, on 3×3 k-points with 0.026 eV of Fermi–Dirac smearing. A charged sheet over the film draws in 3×10¹² holes per cm², and the values come from a straight line through the potential's change in the film. The ions are frozen.", "program": "Our DFT code (PAW, 500 eV)", "known_error": "The inverse capacitance depends on the model by several m²/F. Two of CaF₂ on Si(111), with 20 and 30 Å of Si, differ by 3.2. Four of SiO₂ on Si(001), with different bonding, were nearly 5 apart in a trial, which missed our bar of 2.9. The permittivity's error is unknown here. In thicker, unstrained crystalline films on metals it was 5% too high on average.", "warnings": ["Some of these results are doubtful; see the notes after them."], "errors_from_the_lines_bend_and_any_leak_alone": {"permittivity": 0.1, "inverse_capacitance_m2_per_F": 0.4}, "electronic_permittivity": 4.48, "inverse_interface_capacitance_m2_per_F": 8.4, "added_oxide_thickness_A": 2.9, "notes_on_the_results": {"warnings": ["The gate stack's results may be inaccurate because the permittivity varies by 2.2% near the middle of the film. Use a thicker film of one material."]}}, "structure": {"about": "As relaxed above.", "cell_in_the_plane_A": [[8.033, 0.0], [0.0, 8.033]], "symbols": "Ge Ge Ge Ge Ge Ge Ge Ge Ge Ge Ge Ge Ge Ge Ge Ge Ge Ge Ge Ge Ge Ge Ge Ge Ge Ge Ge Ge Ge Ge Ge Ge Ge Ge Ge Ge Ge Ge Ge Ge Ge Ge Ge Ge Ge Ge Ge Ge Ge Ge Ge Ge Ge Ge Ge Ge Ge Ge Ge Ge H H H H H H H H Sr Sr O O Sr Sr Sr O Sr O O O O O Zr Ti Zr Ti O O O O O O Sr Sr Sr Sr O O O O O O Zr Zr Zr Zr O O O O O O Sr Sr Sr Sr O O O O O O Zr Ti Zr Ti O O O O O Sr O Sr Sr Sr O O", "positions_A": "0.65 4.01 27.22; 0.65 0.01 27.22; 3.36 0.00 27.23; 3.36 4.02 27.23; 0.20 6.03 25.75; 0.20 2.01 25.73; 3.82 6.03 25.75; 3.80 2.01 25.74; 2.01 6.02 24.14; 2.00 2.01 24.13; 6.02 6.03 24.48; 6.02 2.01 24.47; 2.01 4.02 22.78; 2.01 0.00 22.78; 6.02 0.00 23.03; 6.02 4.02 23.03; -0.06 4.02 21.50; -0.06 0.00 21.50; 4.07 0.00 21.50; 4.07 4.02 21.50; -0.04 6.02 20.09; -0.04 2.01 20.10; 4.06 6.02 20.09; 4.06 2.01 20.10; 2.01 6.02 18.73; 2.01 2.01 18.73; 6.02 6.02 18.65; 6.02 2.01 18.65; 2.01 4.02 17.31; 2.01 0.00 17.31; 6.02 0.00 17.25; 6.02 4.02 17.25; 0.01 4.02 15.88; 0.01 0.00 15.88; 4.00 0.00 15.88; 4.00 4.02 15.88; 0.01 6.02 14.47; 0.01 2.01 14.47; 4.01 6.02 14.47; 4.01 2.01 14.47; 2.01 6.02 13.05; 2.01 2.01 13.05; 6.02 6.02 13.07; 6.02 2.01 13.07; 2.01 4.02 11.65; 2.01 0.00 11.65; 6.02 0.00 11.66; 6.02 4.02 11.66; 0.00 4.02 10.25; 0.00 0.00 10.25; 4.02 0.00 10.25; 4.02 4.02 10.25; 0.00 6.02 8.85; 0.00 2.01 8.85; 4.02 6.02 8.85; 4.02 2.01 8.85; 2.01 6.02 7.47; 2.01 2.01 7.47; 6.02 6.02 7.47; 6.02 2.01 7.47; 2.01 4.83 6.50; 2.01 7.22 6.50; 2.01 3.21 6.50; 2.01 0.81 6.50; 6.02 4.83 6.50; 6.02 7.22 6.50; 6.02 0.81 6.50; 6.02 3.21 6.50; 6.05 6.03 28.02; 6.00 1.99 27.94; 2.13 6.32 42.72; 6.15 2.29 42.71; 4.05 7.92 42.45; 8.08 3.89 42.45; 4.17 4.02 42.45; 5.79 5.93 42.56; 8.19 8.06 42.45; 9.81 1.91 42.56; 2.27 3.99 40.85; 6.29 8.00 40.82; 3.95 1.77 40.83; 7.97 5.79 40.82; 2.01 6.04 40.68; 2.02 2.04 40.68; 6.02 2.02 40.67; 6.03 6.05 40.69; 4.07 6.32 40.47; 8.08 2.30 40.47; 5.76 4.11 40.46; 9.78 8.12 40.46; 2.22 2.20 38.67; 6.24 6.19 38.63; 3.94 4.12 38.61; 3.90 8.16 38.61; 7.94 0.11 38.63; 7.94 4.14 38.62; 5.85 1.81 38.59; 9.89 5.80 38.62; 5.55 4.05 36.67; 9.59 8.07 36.78; 4.02 6.52 36.71; 8.02 2.51 36.72; 1.99 6.06 36.55; 6.00 2.04 36.53; 1.99 2.05 36.54; 6.02 6.07 36.54; 4.01 1.56 36.36; 8.03 5.58 36.36; 2.49 4.05 36.37; 6.50 8.07 36.33; 2.15 6.29 34.51; 6.16 2.22 34.44; 4.07 4.03 34.45; 4.04 8.03 34.43; 8.02 3.98 34.45; 8.09 8.05 34.43; 5.88 5.91 34.38; 9.83 1.88 34.47; 1.81 3.97 32.65; 5.79 7.99 32.49; 3.97 2.23 32.60; 7.97 6.25 32.56; 2.04 6.01 32.46; 2.03 1.99 32.44; 6.05 2.01 32.36; 6.05 6.01 32.40; 4.10 5.80 32.31; 8.08 1.78 32.29; 6.27 4.10 32.23; 10.27 8.10 32.37; 2.10 2.17 30.60; 3.89 3.94 30.60; 6.13 6.21 30.37; 8.21 -0.11 30.59; 4.00 8.01 30.61; 8.26 4.00 30.60; 5.77 1.95 30.26; 9.90 5.93 30.45"}, "run_times": ["r²SCAN+rVV10 relaxation of the stack in our DFT code (138 atoms): 667 s on 16 vCPUs (AMD EPYC).", "r²SCAN+rVV10 gating of the stack with frozen ions in our DFT code (138 atoms): 667 s on 16 vCPUs (AMD EPYC).", "r²SCAN+rVV10 gating of the stack with relaxed ions in our DFT code (138 atoms): 2,797 s on 32 vCPUs (AMD EPYC)."]}